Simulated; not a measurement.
{"formula": "RhSi2", "space_group": "Cmce", "property": "electric field gradients and quadrupole couplings", "method": {"name": "r²SCAN", "program": "dft", "known_error": "In our tests on 74 crystals, 83 quadrupole couplings of various elements lay typically 10% from the measured ones, and within 25% four times in five, though small ones can be far off."}, "notes": ["The gradients are for atoms at rest. Vzz is the tensor's principal value of largest size. A site's number counts its element's sites in the structure's order."], "caution": "Some of these results are doubtful; see the notes after them.", "structure": {"cell": {"a": 11.128, "b": 5.578, "c": 5.582}, "sites": [["Rh", "8d", 0.1207, 0, 0], ["Si", "8e", 0.25, 0.2466, 0.25], ["Si", "8f", 0, 0.1506, 0.3499]], "relaxed_in": "r²SCAN", "starting_structure": "a guess, made by putting other elements into another crystal's structure, and relaxing or resizing it with learned potentials"}, "values": {"sites": {"Rh": {"Vzz_1e21_V_per_m2": -2.14, "asymmetry": 0.26, "Vzz_axis": "along a (towards a neighbouring Rh)"}, "Si1": {"Vzz_1e21_V_per_m2": -0.99, "asymmetry": 0.01}, "Si2": {"Vzz_1e21_V_per_m2": 3.3, "asymmetry": 0.23}}}, "ground_state": {"method": "r²SCAN", "program": "dft", "energy_above_hull_meV_per_atom": 80, "magnetic_order": "none"}, "notes_on_the_results": {"notes": ["By Löwdin's projections, Rh's d orbitals hold 8.39 electrons, and dxy + dx²−y² − (dxz + dyz)/2 − dz² is +0.02, with z along the axis of Vzz. These counts move charge from anions to cations, so they compare only between sites with like neighbours, and to about 0.03 electron. A positive imbalance makes Vzz more positive, but uneven p orbitals, which aren't counted, often outweigh it.", "At Si1 and Si2, a coarser mesh of k-points may change the gradient by up to a quarter, or by 0.04 × 10²¹ V/m² where it is small."]}, "run_times": {"this_property": ["r²SCAN single point with electric field gradients, 2 runs (12 atoms): 6 s (560 k-points) and 8 s (1,152 k-points) on 16 vCPUs.", "r²SCAN single point (12 atoms, 560 k-points): 10 s on 16 vCPUs (Intel Xeon).", "Together these used 6.4 vCPU-minutes."]}}